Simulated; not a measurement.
{"formula": "Rb2YF5", "space_group": "Pnma", "property": "effective masses", "method": {"name": "r²SCAN without spin–orbit coupling or phonons, as the bare bands' conductivity masses, averaged over each edge's carriers at 300 K", "program": "The DFT code and BoltzTraP2 26.3.1", "known_error": "We have no test on bands as narrow as its holes', whose masses depend strongly on the functional, and whose real carriers often hop as small polarons, while in our tests the electrons' masses of 12 semiconductors were 8% off HSE06's."}, "notes": ["A carrier's mass is the harmonic mean over directions.", "The distance to the next band is the least at one k-point, among the states within 0.1 eV of the edge.", "Coordinates of k are in the reciprocal axes of the conventional cell.", "The remaining notes are on the crystal's structure and ground state.", "The gap of a halide in r²SCAN is typically 25 to 35% too narrow, by our tests."], "structure": {"cell": {"a": 11.257, "b": 7.383, "c": 6.839}, "sites": [["Rb", "8d", 0.1702, 0.0031, 0.04], ["Y", "4c", 0.0025, 0.25, 0.56], ["F", "4c", 0.0152, 0.25, 0.8785], ["F", "4c", 0.1631, 0.25, 0.3808], ["F", "4c", 0.3156, 0.25, 0.8501], ["F", "8d", 0.0694, 0.5353, 0.6452]], "relaxed_in": "r²SCAN", "starting_structure": "a guess, made by putting other elements into another crystal's structure, and relaxing or resizing it with learned potentials"}, "values": {"electron_mass_mₑ": 0.53, "electron_masses_by_direction_mₑ": {"along c": 0.52, "along a": 0.53, "along b": 0.53}, "electron_density_of_states_mass_mₑ": 0.52, "effective_density_of_conduction_states_at_300_K_per_cm3": 9.5e+18, "conduction_bottom_at": "Γ", "distance_to_the_next_conduction_band_eV": 0.83, "hole_mass_mₑ": 16, "hole_masses_by_direction_mₑ": {"along b": 12, "along c": 15, "along a": 28}, "hole_density_of_states_mass_mₑ": 16, "effective_density_of_valence_states_at_300_K_per_cm3": 1.6e+21, "valence_top_at": "zone-boundary point k = (0, 0.5, 0.5)", "distance_to_the_next_valence_band_eV": 0.0}, "ground_state": {"method": "r²SCAN", "program": "dft", "energy_above_hull_meV_per_atom": 0, "magnetic_order": "none"}, "notes_on_the_results": {"notes": ["Two bands meet at the valence top, to within 5 meV."]}, "run_times": {"this_property": ["r²SCAN single point with band energies, 5 runs (32 atoms, 18 k-points): from 10 s (bands at 24 k-points) to 1.9 min (bands at 320 k-points) on 16 vCPUs (Intel Xeon), summing to 4.2 min.", "r²SCAN single point with band energies (32 atoms, 18 k-points, bands at 1 k-point): 22 s on 4 vCPUs (Intel Xeon).", "BoltzTraP2, band interpolation and Boltzmann transport (32 atoms, 21 bands, 253 irreducible k-points): 4 s on 4 vCPUs (AMD EPYC).", "Together these used 69 vCPU-minutes."]}}